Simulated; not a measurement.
{"formula": "Pt2CuSi4", "space_group": "R-3m", "property": "Bader charges", "method": {"name": "r²SCAN, with Bader's analysis of the density", "program": "our DFT code", "known_error": "In our tests on over 100 crystals, our DFT code's and VASP's mean charges of an element differed by 0.01 e in the median, and by about 0.3 e at most, in perchlorates, where our DFT code's match a calculation with all the electrons."}, "notes": ["Sites are numbered by element in the order of the structure's list, and are given only where an element's atoms differ by 0.05 e or more.", "A Bader charge is not an oxidation state: in a salt it's usually smaller, and in an alloy it also counts how the atoms share the space.", "Our own script averages the atoms' charges, and gives any maximum of the density on a bond between two like atoms of a non-metal or metalloid to those atoms.", "Electrons between the atoms, as in an electride, count as an atom's unless the density has a maximum there.", "The values leave out spin–orbit coupling."], "values": {"mean_charges_e": {"Pt": -1.88, "Cu": 0.02, "Si": 0.94}, "charges_of_unlike_sites_e": {"Si1": 1.34, "Si2": 0.54}, "mean_basin_volumes_Å3": {"Pt": 22.6, "Cu": 12.7, "Si": 12.7}}, "structure": {"cell": {"a": 3.876, "c": 25.022}, "sites": [["Pt", "6c", 0, 0, 0.0998], ["Cu", "3a", 0, 0, 0], ["Si", "6c", 0, 0, 0.1977], ["Si", "6c", 0, 0, 0.3832]], "relaxed_in": "r²SCAN", "starting_structure": "a guess, made by putting other elements into a known structure and scaling its cell"}, "ground_state": {"method": "r²SCAN", "program": "our DFT code", "energy_above_hull_meV_per_atom": 77, "magnetic_order": "none"}, "run_times": {"this_property": ["Our DFT code, r²SCAN single point with Bader charges (7 atoms, 968 k-points): 18 s on 4 vCPUs (AMD EPYC)."]}}